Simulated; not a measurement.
{"reaction": "Ru(CH2CHCH2)2 + SiH2Cl2 → Ru(CH2CHCH2)2(SiH2Cl)Cl", "what": "Oxidative addition in the gas: the metal inserts into the Si–Cl bond of SiH2Cl2.", "abbreviations": {"CH2CHCH2": "allyl"}, "about": "One reaction of two uncharged molecules in the gas. The first is a precursor for atomic layer or chemical vapour deposition, a fragment of one or the product of its earlier exchanges, and the other a co-reactant, etchant, by-product or radical that it may meet. Such reactions run where doses overlap, and are only analogues of those on a surface. The reaction was listed by rule, so the same pair may react faster in another way, and its molecules may never have been made. Each is taken as a monomer, though some, such as BH3 and many of Al's, dimerise. Formulas show which atoms are joined, and no multiple bonds.", "method": {"program": "PySCF 2.15.1, in Gaussian basis sets with density fitting. Elements beyond Kr have scalar-relativistic core potentials, and lighter ones no relativity.", "search": "The learned potential OrbMol-v2 searched each molecule's shapes, conformers and spins. It sought the path from random guesses with the bonds half made, and by drawing the free molecules together, and followed each saddle down on both sides. Isomers of one complex are taken to interconvert freely.", "structures": "The lowest few forms of each molecule and the lowest path's saddles were relaxed in ωB97X-D3(BJ), in def2-TZVP with def2-SVP on C and H. So were that path's intermediates, and the reactants' complex and the deepest one where the potential binds them by over 34 kJ/mol, in one whole spin. That functional also gave the harmonic vibrations (by finite differences), the dipoles, the Mayer bond orders and the Hirshfeld charges, whose free atoms are spherical, spin-restricted Hartree–Fock ones.", "energies": "Single points on those structures in def2-TZVPD, with no counterpoise correction. ωB97M-V is the main method, and each molecule has the spin that is lowest in it. Open shells are unrestricted, and so is a singlet saddle, pair's complex or molecule with a partly filled d shell, where ωB97X-D3(BJ) finds that lower. Those states were tested for stability only in that functional, from which the others start. The d⁰ molecules of Cr, Ru and Os were tested too, unless a doubt says otherwise, but are taken as open shells only where all four functionals prefer that by 8 kJ/mol or more, since exact exchange favours it. Other singlet molecules are restricted and untested. r²SCAN has no exact exchange, and usually puts barriers too low. Spin–orbit coupling is left out, but for the levels of free O, OH and halogen atoms, which are from separate first-order PBE0 runs in our DFT code.", "thermal_terms": "Ideal gases at 1 bar, of rigid rotors with unscaled harmonic vibrations, each in one conformer. The entropy of modes under about 100 cm⁻¹ is damped by Grimme's formula. All the methods share these terms.", "rates": "Transition-state theory from the free reactants over each saddle, with Eckart's tunnelling. That is in series with their meeting, as hard spheres 5 Å across, and with the products' parting, by detailed balance with such a meeting (or for a single product, with its falling apart at kT/h). They're forward rates, in the limit of high pressure, with any complex in a steady state. An error of 10 kJ/mol changes one eightfold at 300 °C. The shared entropies' error can be tenfold too, and isn't in the spread."}, "known_errors": ["Against measurements on small molecules, ωB97M-V missed three of our five marks. Its reaction enthalpies are off by 7 kJ/mol on average (8%) in 27 cases with no transition metal, which passed, and by 20 (24%) in 14 with one, which missed. Its 16 rates of abstraction are off threefold on average, which passed. Its 12 other rates are off twentyfold, and their changes between like cases by 106%, which missed. The worst are its only two of transition metals: Ti(NMe2)4 with NH3 is ten million times too slow, for no known reason, and Fe(CO)4 with H2, which changes spin, 20,000 times too fast. Its 20 activation energies are off by 7 kJ/mol (42%), which missed. In that order CCSD(T), which lacks that Ti case, is off by 6%, 16%, elevenfold, eightfold and 21%. Four more cases have no calculated rate. Nearly all the rates are of silanes and germanes, and none is of Mo, W, Ru, Rh or Ir, nor of an exchange between centres, a silylation, an addition to an oxo or a transfer of O.", "In 47 random cases with a rate, most of them small, a separate search from other random starts gave one over ten times higher in 1 (2%), by 300,000 times, and over ten times lower in 2.", "DFT refines only the potential's lowest saddle for a stage, unless that fails. "], "molecules": {"Ru(CH2CHCH2)2": {"spin": "singlet", "other_spins_over_it_kJ_mol": {"triplet": {"ωB97M-V": 5.4, "PW6B95-D3(BJ)": 14.0, "PBE0-D3(BJ)": 3.5, "r²SCAN-D4": 4.9}}, "charges_e": ["Ru +0.36"], "dipole_D": 0.32, "symmetry_number": 2}, "SiH2Cl2": {"spin": "singlet", "reacting_bonds": ["Si–Cl 2.04 Å, order 1.18"], "charges_e": ["Si +0.35"], "dipole_D": 1.23, "symmetry_number": 2}, "Ru(CH2CHCH2)2(SiH2Cl)Cl": {"spin": "singlet", "reacting_bonds": ["Ru–Si 2.34 Å, order 0.81", "Ru–Cl 2.35 Å, order 0.74"], "charges_e": ["Ru +0.36"], "dipole_D": 4.55, "symmetry_number": 1}}, "the_parted_bond_in_the_product": "Si–Cl 2.60 Å, order 0.30", "reaction_enthalpy_at_298_K_kJ_mol": {"ωB97M-V": -112.2, "PW6B95-D3(BJ)": -116.5, "PBE0-D3(BJ)": -117.7, "r²SCAN-D4": -122.5, "range": "10.3 kJ/mol, 9% of their mean size", "signs": "agree"}, "of_which_zero_point_kJ_mol": 12.8, "reaction_entropy_at_298_K_J_mol_K": -184.9, "ωB97M-V_reaction_free_energy_at_1_bar_kJ_mol": {"100 °C": -43.0, "200 °C": -24.3, "300 °C": -5.8, "400 °C": 12.5}, "paths": [{"whole_spin": "singlet", "tries": 116, "path": "The lowest found. A lower one may exist.", "stages": [{"no_barrier": "On the potential the free reactants can fall together into an intermediate with both the old and the new bonds with no barrier. ωB97X-D3(BJ) single points at 18 places on that approach, from +9 to -171 kJ/mol over those molecules in their lowest spins, show none over 4 kJ/mol, though one between two of them wouldn't show, and that functional and basis tend to bind more than ωB97M-V does."}, {"saddle_between": "an intermediate with both the old and the new bonds and the product, by descents on the potential, whose saddle is like this one", "imaginary_mode_cm-1": "163i", "enthalpy_over_the_free_reactants_at_298_K_kJ_mol": {"ωB97M-V": -50.8, "PW6B95-D3(BJ)": -52.3, "PBE0-D3(BJ)": -57.3, "r²SCAN-D4": -55.5, "range": "6.5 kJ/mol, 12% of their mean size", "signs": "agree"}, "of_which_zero_point_kJ_mol": 11.3, "entropy_at_298_K_J_mol_K": -198.0, "parting": ["Si–Cl 2.54 Å, order 0.40"], "forming": ["Ru–Si 2.22 Å, order 0.78", "Ru–Cl 2.44 Å, order 0.60"], "other_bonds_between_the_two": ["Ru–H 1.81 Å, order 0.31", "C–Si 2.41 Å, order 0.39"], "charge_on_the_first_reactants_atoms_e": 0.17, "structure_Å": "Ru 0.00 0.00 0.00; C -0.13 0.39 -2.17; H -0.21 1.39 -2.61; H -0.72 -0.38 -2.69; C 1.19 0.01 -1.71; H 1.99 0.75 -1.73; C 1.37 -1.25 -1.09; H 2.35 -1.48 -0.67; H 0.78 -2.11 -1.41; C 0.68 -0.44 2.05; H -0.10 -0.05 2.71; H 1.02 -1.45 2.28; C 1.57 0.43 1.39; H 2.53 0.03 1.05; C 1.13 1.66 0.82; H 1.83 2.22 0.19; H 0.42 2.29 1.37; Cl -3.96 0.53 -0.48; Si -1.95 0.84 -0.66; H -2.03 2.17 -1.32; H -1.34 0.86 0.85; Cl -1.70 -1.68 -0.46"}], "lowest_complexes_found": [{"what": "the reactants' complex", "enthalpy_over_the_free_reactants_at_298_K_kJ_mol": {"ωB97M-V": -164.4, "PW6B95-D3(BJ)": -161.3, "PBE0-D3(BJ)": -170.0, "r²SCAN-D4": -170.5, "range": "9.2 kJ/mol, 6% of their mean size", "signs": "agree"}, "entropy_at_298_K_J_mol_K": -184.4, "parting": ["Si–Cl 2.10 Å, order 1.06"], "forming": ["Ru–Si 2.27 Å, order 0.90", "Ru–Cl 3.55 Å, order 0.05"], "other_bonds_between_the_two": ["Ru–H 1.64 Å, order 0.61"], "charge_on_the_first_reactants_atoms_e": 0.26}, {"what": "an intermediate with both the old and the new bonds", "enthalpy_over_the_free_reactants_at_298_K_kJ_mol": {"ωB97M-V": -145.6, "PW6B95-D3(BJ)": -141.7, "PBE0-D3(BJ)": -150.0, "r²SCAN-D4": -150.8, "range": "9.1 kJ/mol, 6% of their mean size", "signs": "agree"}, "entropy_at_298_K_J_mol_K": -181.3, "parting": ["Si–Cl 2.13 Å, order 0.92"], "forming": ["Ru–Si 2.25 Å, order 0.75", "Ru–Cl 2.71 Å, order 0.31"], "other_bonds_between_the_two": ["Ru–H 1.65 Å, order 0.49"], "charge_on_the_first_reactants_atoms_e": 0.11}]}], "rates": {"°C": [100, 200, 300, 400], "log10_rate_constant_cm3_per_molecule_and_s": {"ωB97M-V": [-9.9, -11.0, -11.9, -12.4], "PW6B95-D3(BJ)": [-9.8, -10.9, -11.7, -12.3], "PBE0-D3(BJ)": [-9.6, -10.4, -11.3, -11.9], "r²SCAN-D4": [-9.7, -10.5, -11.4, -12.1], "range": [0.3, 0.6, 0.6, 0.5]}, "ωB97M-V_log10_chance_per_collision": [-0.4, -1.5, -2.4, -3.0], "ωB97M-V_limited_at_300_°C_by": "a saddle", "ωB97M-V_tunnelling_factor_at_the_highest_saddle": [1.0, 1.0, 1.0, 1.0]}, "doubts": ["A single product has to lose its energy in collisions, so at a reactor's low pressure the rate can be far lower, or the product may fall apart in another way.", "Some of these results are doubtful; see the notes after them."], "notes_on_the_results": {"doubts": ["In ωB97X-D3(BJ) Ru(CH2CHCH2)2(SiH2Cl)Cl has a singlet form at least 28 kJ/mol lower, in which a new Cl–Si bond has formed, so it may not last.", "Its highest saddle lies below the free reactants in electronic energy, where transition-state theory overstates the rate."]}, "run_times": ["search over shapes, conformers and spins, with the learned potential OrbMol-v2, 3 runs (5 to 22 atoms): 13 to 174 s each on 4 vCPUs (AMD EPYC, Intel Xeon).", "ωB97X-D3(BJ) relaxations and vibrations, and single points in four functionals, in PySCF (17 atoms): 1,658 s on 8 vCPUs (Intel Xeon).", "ωB97X-D3(BJ) relaxations and vibrations, and single points in four functionals, in PySCF (5 atoms): 66 s on 4 vCPUs (AMD EPYC).", "ωB97X-D3(BJ) relaxations and vibrations, and single points in four functionals, in PySCF (22 atoms): 3,990 s on 16 vCPUs (AMD EPYC).", "search for a reaction's path, with the learned potential OrbMol-v2 (22 atoms): 1,397 s on 16 vCPUs (AMD EPYC).", "ωB97X-D3(BJ) single points along a path, in PySCF (22 atoms): 904 s on 16 vCPUs (Intel Xeon).", "ωB97X-D3(BJ) saddle search and vibrations, and single points in four functionals, in PySCF (22 atoms): 1,568 s on 16 vCPUs (AMD EPYC).", "ωB97X-D3(BJ) relaxation of a complex, its vibrations, and single points in four functionals, in PySCF, 2 runs (22 atoms): 1,435 to 2,071 s each on 16 vCPUs (AMD EPYC)."]}